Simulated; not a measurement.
{"series": "The 180° wall on (11-20), the armchair inversion boundary, in bulk CuI that is strained across its polar axis", "what_changes": "the biaxial strain", "about": "These values are gathered from the members' own records, and the series may have further members that aren't given here. A pair of members is compared in the methods that have both. The methods disagree on it if two put it in opposite orders, each by more than any stated margin, and it's otherwise too close to tell if one is within that margin. Signs are counted likewise. A percentage is null where the mean size is within the margin. Agreement between methods doesn't show that they're right.", "quantities": [{"quantity": "the wall's energy, in mJ/m²", "methods_and_checks": ["Plane-wave PAW DFT at 0 K in the DFT code. r²SCAN+rVV10, r²SCAN and PBEsol each have their own structures, and the LDA and HSE06 are single points on the first's, scaled to their own lattices. No directly measured wall energy was found to check these against."], "members": [{"member": "−3%", "note": "The values are those of the plain join, though the search found a lower structure in at least one functional.", "r²SCAN+rVV10": 9.5, "r²SCAN": 18.8, "PBEsol": 11.8, "LDA": 12.9, "HSE06": 69.5}, {"member": "0%", "note": "The values are those of the plain join, though the search found a lower structure in at least one functional.", "r²SCAN+rVV10": 26.9, "r²SCAN": 33.8, "PBEsol": 31.2, "LDA": 36.6, "HSE06": 77.4}, {"member": "+3%", "r²SCAN+rVV10": 37.9, "r²SCAN": 41.9, "PBEsol": 42.4, "LDA": 51.7, "HSE06": 79.0}], "agreement": {"margin": 2.0, "all methods": {"on_each_member's_sign": {"agree": 3, "disagree": 0}, "on_each_pair's_order": {"agree": 2, "disagree": 0, "too_close_to_tell": 1}}, "r²SCAN against r²SCAN+rVV10": {"on_each_member's_sign": {"agree": 3, "disagree": 0}, "on_each_pair's_order": {"agree": 3, "disagree": 0}, "mean_difference": 6.73, "mean_absolute_difference_as_percent_of_the_mean_size": 27.2, "mean_absolute_difference_in_changes_between_members_as_percent_of_their_mean_size": 18.7}, "PBEsol against r²SCAN+rVV10": {"on_each_member's_sign": {"agree": 3, "disagree": 0}, "on_each_pair's_order": {"agree": 3, "disagree": 0}, "mean_difference": 3.7, "mean_absolute_difference_as_percent_of_the_mean_size": 14.9, "mean_absolute_difference_in_changes_between_members_as_percent_of_their_mean_size": 7.7}, "LDA against r²SCAN+rVV10": {"on_each_member's_sign": {"agree": 3, "disagree": 0}, "on_each_pair's_order": {"agree": 3, "disagree": 0}, "mean_difference": 8.97, "mean_absolute_difference_as_percent_of_the_mean_size": 36.2, "mean_absolute_difference_in_changes_between_members_as_percent_of_their_mean_size": 36.6}, "HSE06 against r²SCAN+rVV10": {"on_each_member's_sign": {"agree": 3, "disagree": 0}, "on_each_pair's_order": {"agree": 2, "disagree": 0, "too_close_to_tell": 1}, "mean_difference": 50.5, "mean_absolute_difference_as_percent_of_the_mean_size": 204.0, "mean_absolute_difference_in_changes_between_members_as_percent_of_their_mean_size": 66.5}}}, {"quantity": "the barrier to one step of the whole wall, in mJ/m²", "methods_and_checks": ["Plane-wave PAW DFT at 0 K in the DFT code. r²SCAN+rVV10, r²SCAN and PBEsol each have their own structures, and the LDA and HSE06 are single points on the first's, scaled to their own lattices. These barriers are for a periodic cell, and none has been checked against a measurement. In AlN eight defects' effects on one changed by 100% of their mean size, on average, in a cell of twice the area."], "members": [{"member": "−3%", "note": "The values are those of the plain join, though the search found a lower structure in at least one functional. In r²SCAN+rVV10: The band passes a form that lies at least 82 meV below both its ends (20% of its height), which the values leave out. In r²SCAN: The band passes a form that lies at least 54 meV below both its ends (15% of its height), which the values leave out. In PBEsol: The band passes a form that lies at least 93 meV below both its ends (21% of its height), which the values leave out. A barrier is its band's top over that join, and the images can step over a well. ", "r²SCAN+rVV10": 103.6, "r²SCAN": 93.3, "PBEsol": 110.6, "LDA": 130.7, "HSE06": 63.2}, {"member": "0%", "note": "The values are those of the plain join, though the search found a lower structure in at least one functional. In r²SCAN+rVV10: The band passes a form that lies at least 26 meV below both its ends (9% of its height), which the values leave out. In PBEsol: The band passes a form that lies at least 32 meV below both its ends (10% of its height), which the values leave out. A barrier is its band's top over that join, and the images can step over a well. ", "r²SCAN+rVV10": 82.0, "r²SCAN": 71.1, "PBEsol": 88.7, "LDA": 105.4, "HSE06": 44.2}, {"member": "+3%", "r²SCAN+rVV10": 61.2, "r²SCAN": 52.2, "PBEsol": 66.3, "LDA": 78.4, "HSE06": 25.3}], "agreement": {"margin": 2.0, "all methods": {"on_each_member's_sign": {"agree": 3, "disagree": 0}, "on_each_pair's_order": {"agree": 3, "disagree": 0}}, "r²SCAN against r²SCAN+rVV10": {"on_each_member's_sign": {"agree": 3, "disagree": 0}, "on_each_pair's_order": {"agree": 3, "disagree": 0}, "mean_difference": -10.1, "mean_absolute_difference_as_percent_of_the_mean_size": 12.2, "mean_absolute_difference_in_changes_between_members_as_percent_of_their_mean_size": 4.5}, "PBEsol against r²SCAN+rVV10": {"on_each_member's_sign": {"agree": 3, "disagree": 0}, "on_each_pair's_order": {"agree": 3, "disagree": 0}, "mean_difference": 6.27, "mean_absolute_difference_as_percent_of_the_mean_size": 7.6, "mean_absolute_difference_in_changes_between_members_as_percent_of_their_mean_size": 4.5}, "LDA against r²SCAN+rVV10": {"on_each_member's_sign": {"agree": 3, "disagree": 0}, "on_each_pair's_order": {"agree": 3, "disagree": 0}, "mean_difference": 22.6, "mean_absolute_difference_as_percent_of_the_mean_size": 27.4, "mean_absolute_difference_in_changes_between_members_as_percent_of_their_mean_size": 23.3}, "HSE06 against r²SCAN+rVV10": {"on_each_member's_sign": {"agree": 3, "disagree": 0}, "on_each_pair's_order": {"agree": 3, "disagree": 0}, "mean_difference": -38.0, "mean_absolute_difference_as_percent_of_the_mean_size": 46.2, "mean_absolute_difference_in_changes_between_members_as_percent_of_their_mean_size": 10.6}}}]}